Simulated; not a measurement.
{"property": "ideal tensile strength", "host": "Cu6Sn5", "host_structure": "η′-phase", "load": "tension along [0 0 1]", "series": ["Ideal strengths of η′-phase Cu6Sn5", "The ideal strength of η′-phase crystals in tension along [0 0 1]"], "definition": "The crystal is stretched along [0 0 1], which is z, with its atoms and the other five stresses relaxed. The x axis is along [0 1 0]. The ideal strength is the first peak of the true stress against the engineering strain, along a path that keeps the cell's periodicity and the symmetry that the load leaves. It is an upper bound for a crystal with no defects, and real ones usually fail far below it.", "method": "r²SCAN, PBEsol and RPBE each relaxed the crystal and followed its own path, in VASP 6.6.1 (a patched build), in a cell of 22 atoms with 240 k-points and Methfessel–Paxton smearing of 0.2 eV. All values are from plane waves to 600 eV and the PAW datasets Cu_GW and Sn_d_GW. Stresses were corrected for the basis's Pulay stress. An optimiser of ours relaxed whatever the load's symmetry leaves free, until what was left should change the stress by about 1% or 0.02 GPa, though a point, even the peak, can be some 6% high where the crystal is about to give way. The highest point was then nudged, within that symmetry, and relaxed again more tightly. A fall of under 2% or 0.12 GPa isn't counted as a peak. The peak is the highest calculated point, so its strain can be off by half a step, and its stress can be about 2% low. The runs had no spin. r²SCAN's path was tested near its highest stress. The test took the phonons by finite displacements (Phonopy), at Γ alone, and long waves in every direction from the elastic constants under that stress. It misses instabilities at other wavevectors, and any that has healed by that strain. Wavevectors are in the conventional cell's reciprocal vectors. A long wave's stiffness isn't given where a phonon at Γ is imaginary. There is no spin–orbit coupling, zero-point motion or temperature.", "known_errors": "On the cases calculated so far, the main method missed its check against published measurements, most of them taken from abstracts or at second hand: the limit in tension should be at least the strength of the best whiskers, nanowires and sheets, and was 2.4 times that at the median of 31 axes. But it was over 10% below in 5, mostly fcc metals along [1 1 0], whose measurements are themselves doubtful. Over all, the order was right in 84% of the pairs whose measurements differ by over 30%. In a sample of cases, a finer k-mesh with less smearing moved most peaks by under 1%, but several metals' by up to 7%. Where a curve pauses, the mesh can also decide whether that pause counts as the first peak, and so change the value severalfold. Single points in a second code, our DFT code, on the same structures gave most peak stresses within 2%, and all over 1 GPa within 6%. A metal's first slope is less certain than its peak. ", "doubts": ["Some of these results are doubtful; see the notes after them."], "peak_stress_GPa": {"r2SCAN": 8.94, "PBEsol": 9.11, "RPBE": 6.63}, "agreement": "The methods span 2.48 GPa, or 30% of their mean size.", "strain_at_the_peak_percent": {"r2SCAN": 17.5, "PBEsol": 17.5, "RPBE": 17.5}, "how_the_path_ends": {"r2SCAN, PBEsol and RPBE": "The stress passes through a smooth peak."}, "earlier_instability": "In r²SCAN the path becomes unstable at no more than 15.0% strain and 8.76 GPa, which is 98% of its highest stress, by a long elastic wave that runs along about (1, 0, 0) in x, y and z and moves the atoms along (0, -1, -0.3), or else by a phonon at Γ, which is imaginary in the same test. Beyond that the crystal would leave this path. It may fail there, or turn into a less symmetric form that carries more, which wasn't followed.", "unstrained_crystal": {"space_group": "C2/c (15)", "conventional_cell_to_which_the_indices_refer": {"r2SCAN": {"a_ang": 11.0, "b_ang": 7.286, "c_ang": 9.801, "beta": 98.49}, "PBEsol": {"a_ang": 10.933, "b_ang": 7.248, "c_ang": 9.746, "beta": 98.52}, "RPBE": {"a_ang": 11.268, "b_ang": 7.47, "c_ang": 10.05, "beta": 98.56}}, "structure_r2SCAN": {"cell_ang": [[-3.643, -5.44, -0.812], [3.643, -5.44, -0.812], [0.0, 0.0, 9.801]], "atoms_ang": ["Cu -0.183 -6.540 1.015", "Cu -0.183 -4.340 2.262", "Cu 0.183 -4.340 7.162", "Cu 0.183 -6.540 5.916", "Cu 0.032 -8.773 4.659", "Cu 0.032 -2.106 8.420", "Cu -0.032 -2.106 3.519", "Cu -0.032 -8.773 -0.242", "Cu 0.000 0.000 0.000", "Cu 0.000 0.000 4.901", "Cu -2.466 -5.440 1.638", "Cu 2.466 -5.440 6.539", "Sn 1.188 -4.258 4.554", "Sn 1.188 -6.621 8.524", "Sn -1.188 -6.621 3.624", "Sn -1.188 -4.258 -0.347", "Sn 1.139 -8.553 2.224", "Sn 1.139 -2.326 1.053", "Sn -1.139 -2.326 5.954", "Sn -1.139 -8.553 7.124", "Sn 2.194 -5.440 1.638", "Sn -2.194 -5.440 6.539"]}}, "path_r2SCAN": {"columns": ["strain_percent", "stress_GPa", "energy_meV_per_atom", "volume_change_percent", "strain_along_x_percent", "strain_along_y_percent", "the_Cu–Sn_bond_that_stretches_most_ang"], "rows": ["0.0 | 0.0 | 0.0 | 0.0 | 0.0 | 0.0 | 2.797", "1.0 | 1.0 | 0.6 | 0.4 | -0.3 | -0.3 | 2.819", "2.5 | 2.31 | 3.3 | 1.0 | -0.7 | -0.8 | 2.857", "5.0 | 4.07 | 11.8 | 2.0 | -1.3 | -1.6 | 2.927", "7.5 | 5.63 | 24.8 | 3.0 | -2.0 | -2.3 | 3.003", "10.0 | 6.92 | 41.2 | 4.1 | -2.6 | -2.8 | 3.084", "12.5 | 8.05 | 60.6 | 5.3 | -3.2 | -3.4 | 3.176", "15.0 | 8.76 | 82.2 | 6.4 | -3.6 | -4.0 | 3.276", "17.5 | 8.94 | 104.7 | 7.4 | -4.0 | -4.8 | 3.372", "20.0 | 8.83 | 126.9 | 8.3 | -4.3 | -5.7 | 3.48", "22.5 | 8.49 | 148.1 | 9.3 | -4.6 | -6.5 | 3.593"]}, "tests_of_stability_r2SCAN": {"columns": ["strain_percent", "lowest_phonon"], "rows": ["15.0 | 0.15i THz at Γ"]}, "path_PBEsol_strain_percent_and_stress_GPa": "0.0 -0.03; 1.0 0.97; 2.5 2.26; 5.0 4.08; 7.5 5.68; 10.0 7.04; 12.5 8.16; 15.0 8.85; 17.5 9.11; 20.0 9.1; 22.5 8.98; 25.0 8.73", "path_RPBE_strain_percent_and_stress_GPa": "0.0 0.0; 1.0 0.71; 2.5 1.7; 5.0 3.08; 7.5 4.31; 10.0 5.3; 12.5 6.12; 15.0 6.55; 17.5 6.63; 20.0 6.58; 22.5 6.44", "at_the_highest_stress_r2SCAN": {"space_group": "C2/c (15)", "stresses_xx_yy_zz_yz_xz_xy_GPa_tension_positive": [-0.01, -0.01, 8.94, 0.0, 0.0, 0.0], "bonds_in_the_cell_with_their_lengths_unstrained_and_here_ang": ["4 Cu–Sn: 2.80 to 3.37", "4 Cu–Cu: 2.72 to 3.16", "4 Cu–Sn: 2.74 to 3.16", "4 Cu–Sn: 2.68 to 2.99", "4 Cu–Sn: 2.85 to 3.17", "2 Cu–Cu: 2.53 to 2.74", "4 Cu–Sn: 2.64 to 2.79", "14 more sets", "4 Cu–Sn: 2.80 to 2.72", "4 Cu–Cu: 2.61 to 2.52", "4 Cu–Sn: 2.76 to 2.66"], "structure": {"cell_ang": [[-3.498, -5.18, -1.057], [3.498, -5.18, -1.057], [0.0, 0.0, 11.516]], "atoms_ang": ["Cu -0.085 -6.236 0.946", "Cu -0.085 -4.123 2.698", "Cu 0.085 -4.123 8.456", "Cu 0.085 -6.236 6.705", "Cu 0.011 -8.388 5.218", "Cu 0.011 -1.971 9.942", "Cu -0.011 -1.971 4.184", "Cu -0.011 -8.388 -0.540", "Cu 0.000 0.000 0.000", "Cu 0.000 0.000 5.758", "Cu -2.204 -5.180 1.822", "Cu 2.204 -5.180 7.580", "Sn 1.110 -4.131 5.244", "Sn 1.110 -6.228 9.917", "Sn -1.110 -6.228 4.159", "Sn -1.110 -4.131 -0.514", "Sn 1.059 -8.173 2.424", "Sn 1.059 -2.187 1.221", "Sn -1.059 -2.187 6.979", "Sn -1.059 -8.173 8.182", "Sn 2.178 -5.180 1.822", "Sn -2.178 -5.180 7.580"]}}, "notes_on_the_results": {"doubts": ["r²SCAN gave no phonons or elastic constants with no load. Its run crashed, or ran out of time or memory.", "r²SCAN gave no further test of stability, so it's less certain than usual where the instability begins. Its run crashed, or ran out of time or memory."]}, "run_times": ["r²SCAN relaxation of the crystal, in VASP (22 atoms): 7,616 s on 32 vCPUs (AMD EPYC).", "r²SCAN relaxations along the path, in VASP, 11 runs (22 atoms): 1,585 to 3,478 s each on 32 vCPUs (AMD EPYC, Intel Xeon).", "phonons and stiffness of the unstrained crystal, in VASP, with no result as it passed its time limit: 36,004 s on 32 vCPUs (AMD EPYC).", "r²SCAN phonons and stiffness of the strained crystal, in VASP (22 atoms): 33,606 s on 32 vCPUs (Intel Xeon).", "phonons and stiffness of the strained crystal, in VASP, with no result as it passed its time limit: 36,004 s on 32 vCPUs (AMD EPYC).", "PBEsol relaxation of the crystal, in VASP (22 atoms): 2,023 s on 32 vCPUs (AMD EPYC).", "PBEsol relaxations along the path, in VASP, 8 runs (22 atoms): 1,295 to 2,845 s each on 32 vCPUs (AMD EPYC, Intel Xeon).", "RPBE relaxation of the crystal, in VASP (22 atoms): 2,300 s on 32 vCPUs (Intel Xeon).", "RPBE relaxations along the path, in VASP, 9 runs (22 atoms): 1,494 to 3,054 s each on 32 vCPUs (AMD EPYC, Intel Xeon)."]}